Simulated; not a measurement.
{"formula": "LiBaLuO3", "space_group": "Cmcm", "property": "effective masses", "method": {"name": "r²SCAN without spin–orbit coupling or phonons, as the bare bands' conductivity masses, averaged over each edge's carriers at 300 K", "program": "The DFT code and BoltzTraP2 26.3.1", "known_error": "In our tests against HSE06 with spin–orbit coupling, r²SCAN's mean masses were 8% off for the electrons of 12 semiconductors and 13% off for the holes of nine, which were mostly too light."}, "notes": ["A carrier's mass is the harmonic mean over directions.", "The distance to the next band is the least at one k-point, among the states within 0.1 eV of the edge.", "r²SCAN puts lutetium's filled 4f level too high, so it may form the valence top here or mix into it, where a real crystal's doesn't.", "Coordinates of k are in the reciprocal axes of the conventional cell.", "The remaining notes are on the crystal's structure and ground state.", "The gap in r²SCAN is typically 20 to 30% too narrow, by our tests."], "structure": {"cell": {"a": 3.438, "b": 11.535, "c": 8.516}, "sites": [["Li", "4c", 0, 0.4668, 0.25], ["Ba", "4c", 0, 0.7391, 0.25], ["Lu", "4a", 0, 0, 0], ["O", "4c", 0, 0.0531, 0.25], ["O", "8f", 0, 0.381, 0.0619]], "relaxed_in": "r²SCAN", "starting_structure": "a guess, made by putting other elements into another crystal's structure, and relaxing or resizing it with learned potentials"}, "values": {"electron_mass_mₑ": 0.56, "electron_masses_by_direction_mₑ": {"along a": 0.31, "along b": 0.82, "along c": 1.2}, "electron_density_of_states_mass_mₑ": 0.66, "effective_density_of_conduction_states_at_300_K_per_cm3": 1.4e+19, "conduction_bottom_at": "zone-boundary point k = (0, 1, 0)", "distance_to_the_next_conduction_band_eV": 0.68, "hole_mass_mₑ": 2.6, "hole_masses_by_direction_mₑ": {"along c": 2.4, "along a": 2.4, "along b": 3.3}, "hole_density_of_states_mass_mₑ": 2.9, "effective_density_of_valence_states_at_300_K_per_cm3": 1.3e+20, "valence_top_at": "Γ", "distance_to_the_next_valence_band_eV": 0.0}, "ground_state": {"method": "r²SCAN", "program": "dft", "energy_above_hull_meV_per_atom": 0, "magnetic_order": "none"}, "run_times": {"this_property": ["r²SCAN single point with band energies, 2 runs (12 atoms, 81 k-points): 12 s (bands at 50 k-points) and 14 s (bands at 66 k-points) on 4 vCPUs (AMD EPYC).", "r²SCAN single point with band energies, 4 runs (12 atoms, 81 k-points): from 6 s to 12 s (both of those: bands at 320 k-points) on 16 vCPUs, summing to 38 s.", "BoltzTraP2, band interpolation and Boltzmann transport (12 atoms, 7 bands, 601 irreducible k-points): 27 s on 4 vCPUs (Intel Xeon).", "Together these used 14 vCPU-minutes."]}}